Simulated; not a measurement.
{"reaction": "MoI4 + BCl3 → MoClI3 + BCl2I", "what": "Exchange of ligands in the gas: I on Mo changes places with Cl on the B of BCl3.", "about": "One reaction of two uncharged molecules in the gas. The first is a precursor for atomic layer or chemical vapour deposition, a fragment of one or the product of its earlier exchanges, and the other a co-reactant, etchant, by-product or radical that it may meet. Such reactions run where doses overlap, and are only analogues of those on a surface. The reaction was listed by rule, so the same pair may react faster in another way, and its molecules may never have been made. Each is taken as a monomer, though some, such as BH3 and many of Al's, dimerise. Formulas show which atoms are joined, and no multiple bonds.", "method": {"program": "PySCF 2.15.1, in Gaussian basis sets with density fitting. Elements beyond Kr have scalar-relativistic core potentials, and lighter ones no relativity.", "search": "The learned potential OrbMol-v2 searched each molecule's shapes, conformers and spins. It sought the path from random guesses with the bonds half made, and by drawing the free molecules together, and followed each saddle down on both sides. Isomers of one complex are taken to interconvert freely.", "structures": "The lowest few forms of each molecule and the lowest path's saddles were relaxed in ωB97X-D3(BJ), in def2-TZVP with def2-SVP on C and H. So were that path's intermediates, and the reactants' complex and the deepest one where the potential binds them by over 34 kJ/mol, in one whole spin. That functional also gave the harmonic vibrations (by finite differences), the dipoles, the Mayer bond orders and the Hirshfeld charges, whose free atoms are spherical, spin-restricted Hartree–Fock ones.", "energies": "Single points on those structures in def2-TZVPD, with no counterpoise correction. ωB97M-V is the main method, and each molecule has the spin that is lowest in it. Open shells are unrestricted, and so is a singlet saddle, pair's complex or molecule with a partly filled d shell, where ωB97X-D3(BJ) finds that lower. Those states were tested for stability only in that functional, from which the others start. The d⁰ molecules of Cr, Ru and Os were tested too, unless a doubt says otherwise, but are taken as open shells only where all four functionals prefer that by 8 kJ/mol or more, since exact exchange favours it. Other singlet molecules are restricted and untested. r²SCAN has no exact exchange, and usually puts barriers too low. Spin–orbit coupling is left out, but for the levels of free O, OH and halogen atoms, which are from separate first-order PBE0 runs in our DFT code.", "CCSD(T)": "On restricted Hartree–Fock orbitals with a frozen core, in def2-TZVPP, plus MP2's change on going to def2-QZVPP. It isn't extrapolated to a complete basis. Transition metals' outer s and p shells, and the d shells of Ga to Br and In to I, are correlated in these valence bases with no counterpoise correction, which overbinds their saddles and complexes (by up to 26 kJ/mol, or 39%, in a few tests in MP2).", "thermal_terms": "Ideal gases at 1 bar, of rigid rotors with unscaled harmonic vibrations, each in one conformer. The entropy of modes under about 100 cm⁻¹ is damped by Grimme's formula. All the methods share these terms.", "rates": "Transition-state theory from the free reactants over each saddle, with Eckart's tunnelling. That is in series with their meeting, as hard spheres 5 Å across, and with the products' parting, by detailed balance with such a meeting (or for a single product, with its falling apart at kT/h). They're forward rates, in the limit of high pressure, with any complex in a steady state. An error of 10 kJ/mol changes one eightfold at 300 °C. The shared entropies' error can be tenfold too, and isn't in the spread."}, "known_errors": ["Against measurements on small molecules, ωB97M-V missed three of our five marks. Its reaction enthalpies are off by 7 kJ/mol on average (8%) in 27 cases with no transition metal, which passed, and by 20 (24%) in 14 with one, which missed. Its 16 rates of abstraction are off threefold on average, which passed. Its 12 other rates are off twentyfold, and their changes between like cases by 106%, which missed. The worst are its only two of transition metals: Ti(NMe2)4 with NH3 is ten million times too slow, for no known reason, and Fe(CO)4 with H2, which changes spin, 20,000 times too fast. Its 20 activation energies are off by 7 kJ/mol (42%), which missed. In that order CCSD(T), which lacks that Ti case, is off by 6%, 16%, elevenfold, eightfold and 21%. Four more cases have no calculated rate. Nearly all the rates are of silanes and germanes, and none is of Mo, W, Ru, Rh or Ir, nor of an exchange between centres, a silylation, an addition to an oxo or a transfer of O.", "In 47 random cases with a rate, most of them small, a separate search from other random starts gave one over ten times higher in 1 (2%), by 300,000 times, and over ten times lower in 2.", "DFT refines only the potential's lowest saddle for a stage, unless that fails. "], "molecules": {"MoI4": {"spin": "triplet", "other_spins_over_it_kJ_mol": {"singlet, as one determinant that mixes spins (⟨S²⟩ is 1.01 in ωB97M-V), so the pure spin's gap can be twice this": {"ωB97M-V": 33.4, "PW6B95-D3(BJ)": 30.6, "PBE0-D3(BJ)": 33.5, "r²SCAN-D4": 39.8}}, "reacting_bonds": ["Mo–I 2.53 Å, order 1.28"], "charges_e": ["Mo +0.34"], "dipole_D": 0.0, "symmetry_number": 12}, "BCl3": {"spin": "singlet", "reacting_bonds": ["B–Cl 1.74 Å, order 1.33"], "charges_e": ["B +0.16"], "dipole_D": 0.0, "symmetry_number": 6}, "MoClI3": {"spin": "triplet", "other_spins_over_it_kJ_mol": {"singlet, as one determinant that mixes spins (⟨S²⟩ is 1.01 in ωB97M-V), so the pure spin's gap can be twice this": {"ωB97M-V": 33.5, "PW6B95-D3(BJ)": 30.8, "PBE0-D3(BJ)": 33.7, "r²SCAN-D4": 40.0}}, "reacting_bonds": ["Mo–Cl 2.22 Å, order 1.13"], "charges_e": ["Mo +0.41"], "dipole_D": 0.52, "symmetry_number": 3}, "BCl2I": {"spin": "singlet", "reacting_bonds": ["B–I 2.11 Å, order 1.32"], "charges_e": ["B +0.11"], "dipole_D": 0.08, "symmetry_number": 2}}, "reaction_enthalpy_at_298_K_kJ_mol": {"ωB97M-V": 33.8, "PW6B95-D3(BJ)": 39.4, "PBE0-D3(BJ)": 36.9, "r²SCAN-D4": 34.6, "CCSD(T)": 40.7, "range": "6.9 kJ/mol, 19% of their mean size", "signs": "agree"}, "of_which_zero_point_kJ_mol": -0.9, "reaction_entropy_at_298_K_J_mol_K": 27.7, "ωB97M-V_reaction_free_energy_at_1_bar_kJ_mol": {"100 °C": 23.3, "200 °C": 20.2, "300 °C": 17.1, "400 °C": 13.9}, "paths": [{"whole_spin": "triplet", "tries": 192, "path": "The lowest found. A lower one may exist.", "stages": [{"saddle_between": "the reactants' complex and an intermediate with both the old and the new bonds, by descents in DFT", "imaginary_mode_cm-1": "92i", "enthalpy_over_the_free_reactants_at_298_K_kJ_mol": {"ωB97M-V": 14.0, "PW6B95-D3(BJ)": 10.9, "PBE0-D3(BJ)": 7.5, "r²SCAN-D4": 22.7, "range": "15.2 kJ/mol, 110% of their mean size", "signs": "agree"}, "of_which_zero_point_kJ_mol": 0.5, "entropy_at_298_K_J_mol_K": -163.5, "parting": ["Mo–I 2.61 Å, order 1.01", "B–Cl 1.84 Å, order 0.98"], "forming": ["Mo–Cl 2.63 Å, order 0.43", "B–I 2.62 Å, order 0.42"], "charge_on_the_first_reactants_atoms_e": 0.07, "spin_on_them": 1.95, "structure_Å": "Mo 0.00 0.00 0.00; I 2.53 -0.28 0.12; I -1.62 -0.69 1.92; I -0.96 0.19 -2.34; I -0.07 2.49 0.61; Cl -3.08 -2.81 -0.40; B -1.64 -2.96 0.59; Cl -1.54 -4.20 1.82; Cl -0.05 -2.61 -0.28"}, {"saddle_between": "an intermediate with both the old and the new bonds and the products' complex, by descents in DFT", "imaginary_mode_cm-1": "145i", "enthalpy_over_the_free_reactants_at_298_K_kJ_mol": {"ωB97M-V": 34.1, "PW6B95-D3(BJ)": 34.1, "PBE0-D3(BJ)": 31.3, "r²SCAN-D4": 47.1, "range": "15.8 kJ/mol, 43% of their mean size", "signs": "agree"}, "of_which_zero_point_kJ_mol": 0.0, "entropy_at_298_K_J_mol_K": -160.6, "parting": ["Mo–I 2.85 Å, order 0.56", "B–Cl 2.48 Å, order 0.29"], "forming": ["Mo–Cl 2.30 Å, order 0.91", "B–I 2.19 Å, order 0.99"], "charge_on_the_first_reactants_atoms_e": 0.11, "spin_on_them": 1.94, "structure_Å": "Mo 0.00 0.00 0.00; I 2.43 -0.54 0.49; I -1.64 -1.18 1.57; I -0.18 -2.35 -1.60; I -0.05 2.26 1.23; Cl -0.95 -1.09 -4.61; B 0.23 -1.07 -3.33; Cl 1.89 -0.65 -3.63; Cl -0.50 0.93 -2.05"}], "lowest_complexes_found": [{"what": "the reactants' complex", "enthalpy_over_the_free_reactants_at_298_K_kJ_mol": {"ωB97M-V": -12.3, "PW6B95-D3(BJ)": -15.8, "PBE0-D3(BJ)": -13.6, "r²SCAN-D4": -7.2, "range": "8.6 kJ/mol, 70% of their mean size", "signs": "agree"}, "entropy_at_298_K_J_mol_K": -132.6, "parting": ["Mo–I 2.54 Å, order 1.24", "B–Cl 1.74 Å, order 1.31"], "forming": ["Mo–Cl 4.06 Å, order 0.00", "B–I 3.64 Å, order 0.03"], "charge_on_the_first_reactants_atoms_e": 0.02, "spin_on_them": 2.0}, {"what": "an intermediate with both the old and the new bonds", "enthalpy_over_the_free_reactants_at_298_K_kJ_mol": {"ωB97M-V": 19.0, "PW6B95-D3(BJ)": 16.1, "PBE0-D3(BJ)": 10.9, "r²SCAN-D4": 28.2, "range": "17.3 kJ/mol, 93% of their mean size", "signs": "agree"}, "entropy_at_298_K_J_mol_K": -153.0, "parting": ["Mo–I 2.62 Å, order 0.95", "B–Cl 1.88 Å, order 0.91"], "forming": ["Mo–Cl 2.58 Å, order 0.49", "B–I 2.42 Å, order 0.62"], "charge_on_the_first_reactants_atoms_e": 0.16, "spin_on_them": 1.94}]}], "rates": {"°C": [100, 200, 300, 400], "log10_rate_constant_cm3_per_molecule_and_s": {"ωB97M-V": [-19.7, -18.5, -17.8, -17.2], "PW6B95-D3(BJ)": [-19.7, -18.5, -17.8, -17.2], "PBE0-D3(BJ)": [-19.3, -18.2, -17.5, -17.0], "r²SCAN-D4": [-21.5, -20.0, -18.9, -18.2], "range": [2.2, 1.8, 1.4, 1.2]}, "ωB97M-V_log10_chance_per_collision": [-10.0, -8.9, -8.2, -7.7], "ωB97M-V_limited_at_300_°C_by": "a saddle", "ωB97M-V_tunnelling_factor_at_the_highest_saddle": [1.0, 1.0, 1.0, 1.0]}, "run_times": ["search over shapes, conformers and spins, with the learned potential OrbMol-v2, 4 runs (4 to 5 atoms): 11 to 23 s each on 4 vCPUs (AMD EPYC, Intel Xeon).", "ωB97X-D3(BJ) relaxations and vibrations, and single points in four functionals, in PySCF, 2 runs (5 atoms): 3,491 to 7,653 s each on 16 vCPUs (AMD EPYC).", "ωB97X-D3(BJ) relaxations and vibrations, and single points in four functionals, in PySCF (4 atoms): 66 s on 4 vCPUs (AMD EPYC).", "ωB97X-D3(BJ) relaxations and vibrations, and single points in four functionals, in PySCF (4 atoms): 74 s on 8 vCPUs (AMD EPYC).", "search for a reaction's path, with the learned potential OrbMol-v2, 2 runs (9 atoms): 120 to 310 s each on 16 vCPUs (AMD EPYC, Intel Xeon).", "ωB97X-D3(BJ) saddle search and vibrations, and single points in four functionals, in PySCF, 2 runs (9 atoms): 6,557 to 9,152 s each on 16 vCPUs (AMD EPYC, Intel Xeon).", "ωB97X-D3(BJ) relaxation of a complex, its vibrations, and single points in four functionals, in PySCF, 2 runs (9 atoms): 3,958 to 4,126 s each on 16 vCPUs (AMD EPYC, Intel Xeon).", "CCSD(T) in a triple-zeta basis, and MP2 in that and a quadruple-zeta one, in PySCF (5 atoms): 5,067 s on 32 vCPUs (AMD EPYC).", "CCSD(T) in a triple-zeta basis, and MP2 in that and a quadruple-zeta one, in PySCF (4 atoms): 63 s on 4 vCPUs (AMD EPYC).", "CCSD(T) in a triple-zeta basis, and MP2 in that and a quadruple-zeta one, in PySCF (5 atoms): 7,544 s on 16 vCPUs (AMD EPYC).", "CCSD(T) in a triple-zeta basis, and MP2 in that and a quadruple-zeta one, in PySCF (4 atoms): 91 s on 8 vCPUs (AMD EPYC)."]}